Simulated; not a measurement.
{"material": "I4/mmm Dy₂O₂Te(103) on F-43m GaAs(110)", "family": "junctions of semiconductors and insulators", "design": {"substrate": "GaAs", "film": "Dy2O2Te", "fit": 1}, "method": "One abrupt interface between two stoichiometric slabs in vacuum, at 0 K, with the film strained to the substrate. Indices are on the axes of each space group's standard setting. Each crystal was relaxed beforehand in r²SCAN+rVV10 in VASP. The learned potential PET-MAD ranked its faces and endings, and with D3 chose the arrangement, and but for magnetic metals and some other magnets set the film's thinning and inner displacements and each slab's far face, which DFT holds as they are. r²SCAN+rVV10 in our DFT code (PAW, 480 eV, dipole correction) relaxed up to 6 Å on each side of the interface, and the same atoms of each slab alone, for up to three pairs of endings. The values are those of the pair with the highest work of separation less the cost of its two cuts, which is the potential's less what the bare slabs gain in DFT. Band edges are those of the unstrained bulk crystals in HSE06, plus any spin–orbit shift from r²SCAN in VASP, lined up by the atoms' potentials in each slab's middle, and followed to the interface along any field there.", "check_against_measurements": {"summary": "The valence offsets were compared with published measurements on 103 pairs, whatever face was measured, and the conduction offsets on 40, many of them derived from measured gaps. They were 0.91 and 0.93 eV off (root mean square). Half of the valence offsets were within 0.38 eV, but 19 missed by over 1 eV, and the worst by 3.9 eV. Sorted afterwards, those with a face that is said to be made neutral by a partly filled plane, or with a warning of a field, did no better than predicting no change, and those with a gap of over 6 eV were about 1.2 eV off. The work and the dipole are unchecked. About a fifth of the library was added after this comparison: most of its magnets, ordered alloys and semimetals, every crystal of over 24 atoms, and those with Pr, Nd or a noble gas.", "properties": {"valence offset": {"bar": "missed, with a mean error in a change of 0.92 eV, against a bar of 0.35 and 1.76 for predicting no change", "least_change_taken_as_resolved": "0.95 eV"}, "conduction offset": {"bar": "missed, with a mean error in a change of 0.70 eV, against a bar of 0.35 and 1.42 for predicting no change", "least_change_taken_as_resolved": "0.95 eV"}}}, "known_limit": "Where our DFT code holds a lanthanide's 4f shell in the core, it uses pslibrary's PAW files with an added f projector. That projector was set by agreement with VASP, so a repeat in VASP isn't wholly independent. Our DFT code often warns that a k-mesh, which is shifted off Γ, lacks the crystal's symmetry. For 107 bulk crystals with that warning, the HSE06 gaps were within 0.1 eV of VASP's. Its effect on the slabs is untested.", "warnings": ["The 4f electrons of Dy are held in the core, as for a trivalent atom, by pslibrary's PAW files with an added f projector that was set by agreement with VASP.", "Nothing tests how far the two crystals would react in time, or whether this interface could be grown. Other faces, endings or oxygen contents can give very different values."], "substrate": {"formula": "GaAs", "space_group": "F-43m", "lattice_lengths_A": [5.65, 5.65, 5.65], "face": "(110)", "cells_in_the_ending": 1, "outer_planes_before_relaxing": "GaAs, GaAs at 2.0 Å", "on_the_relaxed_bare_face": "each element's outermost atom lies at a depth of 0.0 Å for As and 0.7 Å for Ga", "hse06_gap_eV": 1.31, "r2scan_rvv10_gap_without_spin_orbit_coupling_eV": 1.02, "spin_orbit_coupling_included": true, "bare_ionisation_energy_eV": 5.17, "bare_electron_affinity_eV": 3.86}, "film": {"formula": "Dy2O2Te", "space_group": "I4/mmm", "lattice_lengths_A": [3.899, 3.899, 12.369], "face": "(103)", "cells_in_the_ending": 1, "outer_planes_before_relaxing": "O, Dy₂Te at 0.7 Å, O at 1.4 Å, O at 2.8 Å", "on_the_relaxed_bare_face": "each element's outermost atom lies at a depth of 0.0 Å for O, 0.6 Å for Te and 0.7 Å for Dy", "note": "The lattice lengths are the unstrained crystal's, and the bare levels the strained film's.", "hse06_gap_eV": 1.67, "r2scan_rvv10_gap_without_spin_orbit_coupling_eV": 1.45, "spin_orbit_coupling_included": true, "bare_ionisation_energy_eV": 4.62, "bare_electron_affinity_eV": 2.95}, "fit": "2 cells of Dy₂O₂Te(103) on 3 of GaAs(110), with [010] along [1-10], in 67.7 Å² and 152 atoms; the film is strained by +2.5% and −0.4% in the plane and −0.2% along its normal", "values": {"valence_offset_eV": -0.12, "conduction_offset_eV": 0.24, "work_of_separation_J_per_m2": 0.64, "shortest_distance_across_A": 2.02, "interface_dipole_eV": -0.67, "alignment": "between types I and II, as the two valence edges are nearly level"}, "standard_errors": {}, "definitions": {"valence_offset_eV": "The film's valence edge less the substrate's.", "conduction_offset_eV": "The film's conduction edge less the substrate's.", "work_of_separation_J_per_m2": "The energy to part the interface into two relaxed slabs, with the film still strained.", "shortest_distance_across_A": "The shortest distance between an atom of the substrate and one of the film.", "interface_dipole_eV": "How far joining raises the film's levels against the substrate's, from where a common vacuum level puts them."}, "search": ["the learned potential PET-MAD, with D3's dispersion, relaxed 32 placings, and has a work of separation of 0.61 J/m² for this one", "GaAs ends, before relaxing and in one cell of its face, in GaAs, GaAs at 2.0 Å", "Dy₂O₂Te ends, before relaxing and in one cell of its face, in O, Dy₂Te at 0.7 Å, O at 1.4 Å, O at 2.8 Å", "the potential has no spin, and was given Y in place of Dy"], "other_endings": [], "bonding": "shortest distance across 2.02 Å (O–Ga, the film's atom first); contacts within 1.17 times their covalent radii and 0.7 Å of both atoms' shortest: O–Ga 1.5 per nm² at 2.02 Å, Te–Ga 1.5 per nm² at 2.72 Å, Dy–As 5.9 per nm² at 2.90–3.36 Å, Dy–Ga 1.5 per nm² at 3.57 Å", "structure": {"cell_A": [[3.995, 0.0, 0.0], [0.0, 16.949, 0.0], [0.0, 0.0, 60.48]], "symbols": "Ga As Ga As Ga As Ga As Ga As Ga As Ga As Ga As Ga As Ga As Ga As Ga As Ga As Ga As Ga As Ga As Ga As Ga As Ga As Ga As Ga As Ga As Ga As Ga As Ga As Ga As Ga As Ga As Ga As Ga As Ga As Ga As Ga As Ga As Ga As Ga As O Dy Te Dy O O Dy Te Dy O O Dy Te Dy O O Dy Te Dy O O Dy Te Dy O O Dy Te Dy O O Dy Te Dy O O Dy Te Dy O O Dy Te Dy O O Dy Te Dy O O Dy Te Dy O O Dy Te Dy O O Dy Te Dy O O Dy Te Dy O O Dy Te Dy O O Dy Te Dy O", "substrate_atoms": 72, "positions_from_the_learned_potential_A": [[1.99, 2.42, 8.2], [3.99, 1.23, 7.53], [3.99, 0.01, 9.69], [1.99, 4.25, 9.79], [2.0, 2.81, 11.78], [3.99, 1.39, 11.75], [0.0, 0.0, 13.77], [2.0, 4.24, 13.77], [2.0, 2.82, 15.76], [0.0, 1.41, 15.76], [0.0, 0.0, 17.76], [2.0, 4.24, 17.76], [2.0, 2.82, 19.76], [0.0, 1.41, 19.76], [0.0, 0.0, 21.76], [2.0, 4.24, 21.76], [2.0, 2.82, 23.75], [0.0, 1.41, 23.75], [0.0, 0.03, 25.8], [2.0, 4.17, 25.81], [2.09, 2.76, 27.88], [0.08, 1.32, 27.96], [0.11, 16.53, 29.79], [2.31, 4.34, 29.83], [1.99, 8.07, 8.2], [3.99, 6.88, 7.53], [3.99, 5.66, 9.69], [1.99, 9.9, 9.79], [2.0, 8.46, 11.78], [3.99, 7.04, 11.75], [0.0, 5.65, 13.77], [2.0, 9.89, 13.77], [2.0, 8.47, 15.76], [0.0, 7.06, 15.76], [0.0, 5.65, 17.76], [2.0, 9.89, 17.76], [2.0, 8.47, 19.76], [0.0, 7.06, 19.76], [0.0, 5.65, 21.76], [2.0, 9.89, 21.76], [2.0, 8.47, 23.75], [0.0, 7.06, 23.75], [3.98, 5.61, 25.7], [2.02, 9.93, 25.69], [1.92, 8.6, 27.71], [3.97, 7.21, 27.57], [0.28, 5.49, 29.14], [1.59, 9.81, 29.75], [1.99, 13.72, 8.2], [3.99, 12.53, 7.53], [3.99, 11.31, 9.69], [1.99, 15.55, 9.79], [2.0, 14.11, 11.78], [3.99, 12.69, 11.75], [0.0, 11.3, 13.77], [2.0, 15.54, 13.77], [2.0, 14.12, 15.76], [0.0, 12.71, 15.76], [0.0, 11.3, 17.76], [2.0, 15.54, 17.76], [2.0, 14.12, 19.76], [0.0, 12.71, 19.76], [0.0, 11.3, 21.76], [2.0, 15.54, 21.76], [2.0, 14.12, 23.75], [0.0, 12.71, 23.75], [0.01, 11.31, 25.74], [1.99, 15.57, 25.74], [1.96, 14.08, 27.66], [3.93, 12.71, 27.71], [3.55, 11.19, 29.61], [2.1, 15.13, 29.81], [3.09, 6.29, 52.95], [3.09, 4.2, 52.19], [1.1, 1.52, 52.33], [1.09, 7.06, 52.26], [1.1, 5.0, 51.54], [3.09, 3.74, 50.07], [3.09, 1.58, 49.52], [3.09, 7.3, 49.5], [1.09, 4.48, 49.35], [1.09, 2.36, 48.74], [3.09, 1.04, 47.33], [1.1, 7.4, 46.66], [3.09, 4.61, 46.64], [1.09, 1.81, 46.61], [3.09, 8.16, 45.94], [1.09, 6.85, 44.5], [1.1, 4.73, 43.84], [3.09, 1.94, 43.81], [3.09, 7.62, 43.78], [3.09, 5.5, 43.11], [1.09, 4.18, 41.68], [1.1, 2.06, 41.01], [1.1, 7.75, 40.98], [3.09, 4.95, 40.95], [3.09, 2.83, 40.28], [1.09, 1.52, 38.85], [3.09, 7.87, 38.18], [1.1, 5.08, 38.16], [3.09, 2.28, 38.13], [3.09, 0.16, 37.46], [3.05, 7.34, 36.06], [2.99, 5.21, 35.48], [1.2, 2.34, 35.38], [1.06, 8.08, 35.28], [1.0, 5.94, 34.77], [2.91, 4.74, 33.32], [2.79, 2.68, 32.58], [0.55, 0.02, 32.42], [0.92, 5.47, 32.63], [0.79, 3.36, 32.08], [1.1, 14.77, 52.95], [1.09, 12.68, 52.19], [3.09, 9.99, 52.33], [3.09, 15.53, 52.26], [3.09, 13.48, 51.54], [1.09, 12.22, 50.07], [1.1, 10.06, 49.52], [1.1, 15.78, 49.5], [3.09, 12.96, 49.35], [3.09, 10.83, 48.74], [1.09, 9.52, 47.33], [3.09, 15.87, 46.66], [1.1, 13.08, 46.64], [3.09, 10.28, 46.61], [1.09, 16.64, 45.94], [3.09, 15.32, 44.5], [3.09, 13.2, 43.84], [1.1, 10.41, 43.81], [1.09, 16.09, 43.78], [1.09, 13.97, 43.11], [3.09, 12.66, 41.68], [3.09, 10.54, 41.01], [3.09, 16.22, 40.98], [1.09, 13.42, 40.95], [1.09, 11.3, 40.28], [3.09, 9.99, 38.85], [1.1, 16.34, 38.18], [3.09, 13.56, 38.16], [1.09, 10.76, 38.13], [1.09, 8.64, 37.46], [1.14, 15.77, 35.99], [1.2, 13.66, 35.26], [3.23, 10.93, 35.19], [3.13, 16.57, 35.31], [3.19, 14.45, 34.53], [1.28, 13.12, 33.04], [1.35, 10.94, 32.41], [3.21, 8.18, 32.57], [3.27, 13.9, 32.38], [3.39, 11.78, 31.53]], "relaxed_positions_A": [[1.99, 2.42, 8.2], [3.99, 1.23, 7.53], [3.99, 0.01, 9.69], [1.99, 4.25, 9.79], [2.0, 2.81, 11.78], [3.99, 1.39, 11.75], [0.0, 0.0, 13.77], [2.0, 4.24, 13.77], [2.0, 2.82, 15.76], [0.0, 1.41, 15.76], [0.0, 0.0, 17.76], [2.0, 4.24, 17.76], [2.0, 2.82, 19.76], [0.0, 1.41, 19.76], [0.0, 0.0, 21.76], [2.0, 4.24, 21.76], [2.0, 2.82, 23.75], [0.0, 1.41, 23.75], [0.0, 0.03, 25.8], [1.99, 4.17, 25.81], [2.08, 2.76, 27.87], [0.08, 1.31, 27.96], [0.09, 16.53, 29.8], [2.31, 4.3, 29.83], [1.99, 8.07, 8.2], [3.99, 6.88, 7.53], [3.99, 5.66, 9.69], [1.99, 9.9, 9.79], [2.0, 8.46, 11.78], [3.99, 7.04, 11.75], [0.0, 5.65, 13.77], [2.0, 9.89, 13.77], [2.0, 8.47, 15.76], [0.0, 7.06, 15.76], [0.0, 5.65, 17.76], [2.0, 9.89, 17.76], [2.0, 8.47, 19.76], [0.0, 7.06, 19.76], [0.0, 5.65, 21.76], [2.0, 9.89, 21.76], [2.0, 8.47, 23.75], [0.0, 7.06, 23.75], [3.97, 5.6, 25.71], [2.01, 9.92, 25.69], [1.91, 8.59, 27.71], [3.95, 7.2, 27.58], [0.28, 5.47, 29.14], [1.58, 9.79, 29.76], [1.99, 13.72, 8.2], [3.99, 12.53, 7.53], [3.99, 11.31, 9.69], [1.99, 15.55, 9.79], [2.0, 14.11, 11.78], [3.99, 12.69, 11.75], [0.0, 11.3, 13.77], [2.0, 15.54, 13.77], [2.0, 14.12, 15.76], [0.0, 12.71, 15.76], [0.0, 11.3, 17.76], [2.0, 15.54, 17.76], [2.0, 14.12, 19.76], [0.0, 12.71, 19.76], [0.0, 11.3, 21.76], [2.0, 15.54, 21.76], [2.0, 14.12, 23.75], [0.0, 12.71, 23.75], [0.01, 11.31, 25.74], [1.99, 15.57, 25.74], [1.97, 14.07, 27.66], [3.93, 12.7, 27.72], [3.55, 11.17, 29.62], [2.08, 15.12, 29.81], [3.1, 6.3, 52.96], [3.1, 4.21, 52.2], [1.1, 1.53, 52.34], [1.1, 7.07, 52.27], [1.1, 5.01, 51.55], [3.1, 3.75, 50.08], [3.1, 1.59, 49.53], [3.1, 7.31, 49.51], [1.1, 4.49, 49.36], [1.1, 2.36, 48.75], [3.1, 1.05, 47.34], [1.1, 7.4, 46.67], [3.1, 4.61, 46.65], [1.1, 1.82, 46.62], [3.1, 8.17, 45.95], [1.1, 6.86, 44.51], [1.1, 4.73, 43.85], [3.1, 1.95, 43.82], [3.1, 7.62, 43.79], [3.1, 5.5, 43.12], [1.1, 4.19, 41.69], [1.1, 2.07, 41.02], [1.1, 7.75, 40.99], [3.1, 4.96, 40.96], [3.1, 2.84, 40.29], [1.1, 1.52, 38.86], [3.1, 7.88, 38.19], [1.1, 5.09, 38.17], [3.1, 2.29, 38.14], [3.1, 0.17, 37.47], [3.05, 7.35, 36.07], [2.99, 5.21, 35.48], [1.27, 2.35, 35.42], [1.06, 8.08, 35.29], [1.0, 5.94, 34.79], [2.91, 4.76, 33.34], [2.78, 2.7, 32.57], [0.52, 0.04, 32.44], [0.92, 5.48, 32.65], [0.78, 3.39, 32.11], [1.1, 14.77, 52.96], [1.1, 12.68, 52.2], [3.1, 10.0, 52.34], [3.09, 15.54, 52.27], [3.1, 13.48, 51.55], [1.1, 12.22, 50.08], [1.1, 10.06, 49.53], [1.1, 15.78, 49.51], [3.1, 12.96, 49.36], [3.1, 10.84, 48.75], [1.1, 9.52, 47.34], [3.1, 15.88, 46.67], [1.1, 13.09, 46.65], [3.1, 10.29, 46.62], [1.1, 16.64, 45.95], [3.1, 15.33, 44.51], [3.1, 13.21, 43.85], [1.1, 10.42, 43.82], [1.1, 16.1, 43.79], [1.1, 13.98, 43.12], [3.1, 12.66, 41.69], [3.1, 10.54, 41.02], [3.1, 16.23, 40.99], [1.1, 13.43, 40.96], [1.1, 11.31, 40.29], [3.1, 10.0, 38.86], [1.1, 16.35, 38.19], [3.1, 13.56, 38.17], [1.1, 10.76, 38.14], [1.1, 8.64, 37.47], [1.15, 15.78, 35.99], [1.21, 13.68, 35.25], [3.28, 10.95, 35.2], [3.14, 16.58, 35.32], [3.2, 14.46, 34.53], [1.3, 13.13, 33.04], [1.37, 10.95, 32.41], [3.21, 8.18, 32.6], [3.29, 13.91, 32.37], [3.4, 11.79, 31.54]], "largest_force_eV_per_A": 0.045}, "run_times": ["structure search with the learned potential PET-MAD and D3 (152 atoms): 223 s on 16 vCPUs (AMD EPYC).", "r²SCAN+rVV10 potentials and edges of a bulk crystal in our DFT code, 2 runs (2 to 5 atoms): 9 to 16 s each on 16 vCPUs (AMD EPYC, Intel Xeon).", "HSE06 band edges of a bulk crystal in our DFT code (2 atoms): 11 s on 16 vCPUs (Intel Xeon).", "HSE06 band edges of a bulk crystal in our DFT code (5 atoms): 61 s on 16 vCPUs (AMD EPYC).", "r²SCAN+rVV10 relaxation of a slab in our DFT code, 3 runs (72 to 152 atoms): 47 to 1,150 s each on 16 vCPUs (AMD EPYC, Intel Xeon).", "r²SCAN+rVV10 single point of a slab in our DFT code, 3 runs (72 to 152 atoms): 74 to 366 s each on 16 vCPUs (AMD EPYC)."]}